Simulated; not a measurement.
{"property": "nucleation of a metal on a surface: a small cluster, flat against heaped", "metal": "Mo", "atoms": 4, "substrate": "bare monoclinic HfO₂(-111)", "series": ["Mo clusters on bare monoclinic HfO₂(-111), by the number of atoms", "Clusters of 4 atoms on bare monoclinic HfO₂(-111), by the metal", "Clusters of 4 Mo atoms, by the substrate"], "slab": "The slab was cut from the bulk crystal, with 3 trilayers, of which the lowest is held. Its back is bare and relaxed. Its cell has 108 atoms.", "method": "Plane-wave PAW DFT, with a dipole correction, a 2×2 k-mesh and 0.03 eV of Gaussian smearing, from which the energies are extrapolated to none. r²SCAN+rVV10 (cutoff 570 eV) chose the structures. PBEsol (510 eV) and rev-vdW-DF2 (510 eV) relaxed those again wherever they give a value, with no wider search. All are on r²SCAN+rVV10's lattice. HSE06+D3(BJ) (510 eV) gives single points on r²SCAN+rVV10's structures. In the DFT code each final energy had a search for lower electronic states with collinear spins, which doesn't try every magnetic order. There is no spin–orbit, zero-point or thermal term, and no vibrations were calculated. The free atom is in each method's lowest state, which needn't be the real atom's.", "search": "The learned potentials PET-MAD-S v1.6.0 and PET-OMat-S v1.0.0 (with D3) and a third one relaxed 470 random, grown and altered starts, and any that split or came within 4.3 Å of its periodic image was dropped. r²SCAN+rVV10 at 450 eV on a 1×1 k-mesh shifted off Γ began to relax 25 of their low structures, and went on with 8, of which 3 had the full settings. A potential also chose some of the relaxations' steps, but every structure here ends on DFT's own forces (at most 0.06 eV/Å, or 0.08 in the other relaxed methods).", "definitions": "A cluster is heaped if an atom sits on top of others, or stands over 1.2 Å above one and clearly further from the slab, so an upright one counts. Any other is called flat, and can be tilted, puckered or even three-dimensional. Either may be a saddle. One under which a bond of the slab has parted counts apart, as reacted. Reactions, alloying and defects weren't searched for. But for their difference, the energies are of the lower of flat and heaped, and a positive binding is a gain.", "known_errors": "This method missed our own marks against measurements. In r²SCAN+rVV10, dimers' binding on metals had a median error of 47% (0.09 eV; always guessing the measured median gives 34%), too strong in 6 of 14, with the right sign in 10 of 11 changes over 0.1 eV. Lone atoms' binding, nearly all on metals, had a median error of 26% (0.53 eV; always guessing the measured median gives 15%), too strong in 21 of 26, with the right sign in 48 of 62 changes over 0.1 eV. Whether the flat cluster of six is the lower gave the observed wetting in 50 of 59 pairs, and wrongly said 'wets' in 9 and 'does not wet' in 0, while guessing that metals alone are wetted gets 50. No nitride, silica or passivated face was among these. A search of twice the effort from another seed, on 25 random pairs of this sort, ended over 0.1 eV lower for 8 of 129 structures and as much higher for 1 (by at most 1.2 eV, or 11% of that one's binding against free atoms). It found 6 forms that the first hadn't, and missed 3. With a denser mesh (and a metal one layer thicker) or a wider sheet, the binding per atom of 12 clusters of four against free atoms moved by at most 0.09 eV (2%). Heaped less flat moved by at most 0.11 eV (10% of its mean size), but for one case whose new search missed the lowest heap, by 2.0 eV.", "doubts": ["Some of these results are doubtful; see the notes after them."], "energies_eV": {"heaped less flat, for the whole cluster (positive if flat is lower)": {"r²SCAN+rVV10": -0.03, "PBEsol": 0.09, "rev-vdW-DF2": -0.01, "HSE06+D3(BJ)": 0.11}, "binding per atom, against lone adatoms": {"r²SCAN+rVV10": 2.22, "PBEsol": 3.09, "rev-vdW-DF2": 2.82, "HSE06+D3(BJ)": 2.0}, "binding of the last atom, against a lone adatom": {"r²SCAN+rVV10": 3.16, "PBEsol": 4.07, "rev-vdW-DF2": 3.73}, "energy per atom over the bulk metal": {"r²SCAN+rVV10": 2.58, "PBEsol": 2.6, "rev-vdW-DF2": 2.51}, "binding per atom, against free atoms": {"r²SCAN+rVV10": 3.4, "PBEsol": 4.52, "rev-vdW-DF2": 4.25, "HSE06+D3(BJ)": 3.3}, "binding against two clusters, of 2 and 2 atoms": {"r²SCAN+rVV10": 2.94, "PBEsol": 3.09, "rev-vdW-DF2": 2.77, "HSE06+D3(BJ)": 2.71}}, "agreement_on_the_sign": {"heaped less flat, for the whole cluster (positive if flat is lower)": "too close to tell, as a value is within 0.05 eV of zero", "binding per atom, against lone adatoms": "all 4 methods agree"}, "structures_in_r²SCAN+rVV10": {"surface_cell_ang": [[11.87, 0.0], [-4.94, 11.03]], "flat": {"shape": "planar", "raised_atoms": 0, "distances_between_neighbours_ang": [2.21, 2.31, 2.34, 2.4, 2.83], "each_atom's_nearest_in_the_slab_ang": ["O 2.17", "O 2.33, Hf 2.64", "O 2.12", "O 2.15, O 2.18"], "heights_over_the_clean_slab's_highest_atom_but_H_ang": [1.12, 1.11, 1.38, 0.68], "largest_move_of_a_slab_atom_but_H_ang": 0.39, "bader_charge_e": 0.82, "atoms'_Hirshfeld_moments_muB": [0.0, 0.0, 0.0, 0.0], "moment_of_the_cell_muB": 0.0, "highest_filled_and_lowest_empty_level_on_the_mesh_from_the_vacuum_eV": [-3.93, -3.03], "binding_within_the_cluster_lifted_off_and_frozen_eV": 7.34, "binding_of_that_frozen_cluster_to_the_slab_eV": 6.26, "distance_to_its_periodic_image_ang": 9.1, "atoms_from_its_middle_ang": ["Mo 0.91 1.04 0.05", "Mo -0.96 -1.09 0.04", "Mo 1.42 -1.09 0.31", "Mo -1.38 1.14 -0.39"], "nearest_slab_atoms_ang": ["O 2.09 -1.61 -1.64", "O -1.06 3.16 -1.06", "O 1.93 2.38 -1.31", "O -1.28 0.82 -2.55", "O -1.92 -1.66 -2.01", "Hf 0.08 -0.98 -2.39", "Hf -3.23 0.04 -2.18", "O -3.74 2.25 -1.58", "Hf 0.13 2.36 -2.61", "Hf 3.13 0.38 -1.89", "O -1.67 -4.15 -1.05", "O 1.31 0.56 -3.24"]}, "heaped": {"shape": "three-dimensional", "raised_atoms": 1, "distances_between_neighbours_ang": [2.19, 2.28, 2.33, 2.44, 2.89, 3.23], "each_atom's_nearest_in_the_slab_ang": ["O 2.16", "O 2.23, O 2.30", "O 2.20, O 2.23", "Hf 3.26"], "heights_over_the_clean_slab's_highest_atom_but_H_ang": [1.2, 0.86, 0.93, 2.1], "largest_move_of_a_slab_atom_but_H_ang": 0.21, "bader_charge_e": 0.63, "atoms'_Hirshfeld_moments_muB": [0.3, 0.8, 0.8, -0.3], "moment_of_the_cell_muB": 2.0, "highest_filled_and_lowest_empty_level_on_the_mesh_from_the_vacuum_eV": [-3.81, -3.0], "binding_within_the_cluster_lifted_off_and_frozen_eV": 7.24, "binding_of_that_frozen_cluster_to_the_slab_eV": 6.38, "distance_to_its_periodic_image_ang": 9.0, "atoms_from_its_middle_ang": ["Mo 1.64 -0.44 -0.07", "Mo 0.12 1.44 -0.41", "Mo -0.41 -1.40 -0.34", "Mo -1.35 0.39 0.82"], "nearest_slab_atoms_ang": ["O 2.90 -0.98 -1.74", "O -1.10 -1.10 -2.41", "O -0.79 -3.41 -1.21", "O -0.34 1.34 -2.60", "O -0.12 3.58 -1.24", "Hf 0.90 -0.46 -2.68", "Hf 1.03 2.95 -2.83", "Hf -2.45 -2.74 -2.24", "Hf -2.34 0.69 -2.27", "O 2.82 2.95 -1.77"]}}, "states_in_HSE06+D3(BJ)": {"flat": {"moment_of_the_cell_muB": 0.0, "highest_filled_and_lowest_empty_level_on_the_mesh_from_the_vacuum_eV": [-4.14, -2.62]}, "heaped": {"moment_of_the_cell_muB": 2.0, "highest_filled_and_lowest_empty_level_on_the_mesh_from_the_vacuum_eV": [-3.96, -2.64]}, "clean slab": {"band_edges_from_the_vacuum_on_a_2x2_mesh_through_Gamma_eV": [-7.52, -1.91]}, "D3's_part_of_heaped_less_flat_which_can_jump_with_coordination_eV": 0.13}, "lone_adatom": {"binding_against_the_free_atom_eV": {"r²SCAN+rVV10": 1.18, "PBEsol": 1.43, "rev-vdW-DF2": 1.43, "HSE06+D3(BJ)": 1.3}, "in_r²SCAN+rVV10": {"each_atom's_nearest_in_the_slab_ang": ["O 1.99"], "heights_over_the_clean_slab's_highest_atom_but_H_ang": [1.19], "largest_move_of_a_slab_atom_but_H_ang": 0.34, "bader_charge_e": 0.29, "atoms'_Hirshfeld_moments_muB": [3.8], "moment_of_the_cell_muB": 4.0, "highest_filled_and_lowest_empty_level_on_the_mesh_from_the_vacuum_eV": [-3.96, -2.76]}}, "free_atom's_unpaired_electrons": {"r²SCAN+rVV10": 6.0, "PBEsol": 6.0, "rev-vdW-DF2": 6.0, "HSE06+D3(BJ)": 6.0}, "bulk_metal_cohesive_energy_eV": {"r²SCAN+rVV10": 5.99, "PBEsol": 7.12, "rev-vdW-DF2": 6.76}, "clean_slab_in_r²SCAN+rVV10": {"band_edges_from_the_vacuum_on_a_2x2_mesh_through_Gamma_eV": [-6.84, -2.35]}, "other_runs": "Those of the lone adatom, the clean slab and the other references are in this pair's record of two atoms, and each smaller cluster's in its own.", "notes_on_the_results": {"doubts": ["With 1 Mo a reacted structure lies lower in r²SCAN+rVV10, so the intact ones that the energies use are only metastable.", "The program questioned the state or energy of the flat cluster in HSE06+D3(BJ) (dispersion_reference_change) and the heaped cluster in PBEsol (reoriented_spins)."]}, "run_times": ["relaxations with a learned potential, and not DFT, 5 runs (112 atoms): 1 to 24 s each on one shared H100.", "search for a cluster's structures on the learned potential PET-MAD-S v1.6.0 (112 atoms): 963 s on 8 vCPUs (AMD EPYC).", "search for a cluster's structures on the learned potential PET-OMat-S v1.0.0 (112 atoms): 488 s on 8 vCPUs (AMD EPYC).", "r²SCAN+rVV10 points of a first look at a cluster, in the DFT code, 12 runs (112 atoms): 418 to 1,070 s each on 8 vCPUs (AMD EPYC, Intel Xeon).", "r²SCAN+rVV10 points of a first look at a cluster (first steps chosen on PET-OMat-S v1.0.0, corrected to them), in the DFT code, 7 runs (112 atoms): 452 to 831 s each on 8 vCPUs (AMD EPYC, Intel Xeon).", "r²SCAN+rVV10 points of a first look at a cluster (first steps chosen on PET-MAD-S v1.6.0, corrected to them), in the DFT code, 6 runs (112 atoms): 524 to 658 s each on 8 vCPUs (AMD EPYC).", "r²SCAN+rVV10 points that relax a cluster, in the DFT code, 6 runs (112 atoms): 132 to 659 s each on 8 vCPUs (AMD EPYC).", "r²SCAN+rVV10 points that relax a cluster (first steps chosen on PET-MAD-S v1.6.0, corrected to them), in the DFT code, 2 runs (112 atoms): 273 to 327 s each on 8 vCPUs (AMD EPYC).", "r²SCAN+rVV10 points that relax a cluster, with the search for lower states, in the DFT code, 2 runs (112 atoms): 1,501 to 2,218 s each on 16 vCPUs (AMD EPYC).", "r²SCAN+rVV10 points that relax a cluster, with the search for lower states (first steps chosen on PET-MAD-S v1.6.0, corrected to them), in the DFT code (112 atoms): 915 s on 16 vCPUs (AMD EPYC).", "PBEsol points that relax a cluster, with the search for lower states, in the DFT code (112 atoms): 432 s on 16 vCPUs (AMD EPYC).", "rev-vdW-DF2 points that relax a cluster, with the search for lower states, in the DFT code (112 atoms): 467 s on 16 vCPUs (AMD EPYC).", "HSE06+D3(BJ) single point of a cluster on its slab, with the search for lower states, in the DFT code (112 atoms): 171 s on one H200.", "r²SCAN+rVV10 single points of a cluster lifted off its slab, with the search for lower states, in the DFT code, 2 runs (4 atoms): 221 to 244 s each on 8 vCPUs (AMD EPYC).", "PBEsol points that relax a cluster, with the search for lower states (first steps chosen on PET-MAD-S v1.6.0, corrected to them), in the DFT code (112 atoms): 621 s on 16 vCPUs (AMD EPYC).", "rev-vdW-DF2 points that relax a cluster, with the search for lower states (first steps chosen on PET-MAD-S v1.6.0, corrected to them), in the DFT code (112 atoms): 632 s on 16 vCPUs (AMD EPYC).", "HSE06+D3(BJ) single point of a cluster on its slab, with the search for lower states, in the DFT code (112 atoms): 222 s on one H100."]}